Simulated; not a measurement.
{"property": "nucleation of a metal on a surface: a small cluster, flat against heaped", "metal": "Sn", "atoms": 3, "substrate": "TiN(111), with a full layer of NH in the places of the next N", "series": ["Sn clusters on TiN(111), with a full layer of NH in the places of the next N, by the number of atoms", "Clusters of 3 atoms on TiN(111), with a full layer of NH in the places of the next N, by the metal", "Clusters of 3 Sn atoms, by the substrate"], "slab": "The slab was cut from the bulk crystal, with 7 atomic layers, of which 4 are Ti. The lowest 3 are held at the bulk's places. A held layer of O covers its back. Its cell has 120 atoms. The full, ordered layer is an idealised ending.", "method": "Plane-wave PAW DFT, with a dipole correction, a 3×3 k-mesh and 0.15 eV of Gaussian smearing, from which the energies are extrapolated to none. r²SCAN+rVV10 (cutoff 570 eV) chose the structures. RPBE (510 eV) and PBEsol (510 eV) relaxed those again wherever they give a value, with no wider search. All are on r²SCAN+rVV10's lattice. In the DFT code each final energy had a search for lower electronic states with collinear spins, which doesn't try every magnetic order. There is no spin–orbit, zero-point or thermal term, and no vibrations were calculated. The free atom is in each method's lowest state, which needn't be the real atom's.", "search": "The learned potentials PET-MAD-S v1.6.0 and PET-OMat-S v1.0.0 (with D3) and a third one relaxed 434 random, grown and altered starts, some of them as deep as the lone adatom, and any that split or came within 4.3 Å of its periodic image was dropped. r²SCAN+rVV10 at 450 eV on a 2×2 k-mesh shifted off Γ began to relax 22 of their low structures, and went on with 8, of which 4 had the full settings. A potential also chose some of the relaxations' steps, but every structure here ends on DFT's own forces (at most 0.06 eV/Å, or 0.08 in the other relaxed methods).", "definitions": "A cluster is heaped if an atom sits on top of others, or stands over 1.2 Å above one and clearly further from the slab, so an upright one counts. Any other is called flat, and can be tilted, puckered or even three-dimensional. Either may be a saddle. One under which a bond of the slab has parted counts apart, as reacted. Reactions, alloying and defects weren't searched for. But for their difference, the energies are of the lower of flat and heaped, and a positive binding is a gain.", "known_errors": "This method missed our own marks against measurements. In r²SCAN+rVV10, dimers' binding on metals had a median error of 47% (0.09 eV; always guessing the measured median gives 34%), too strong in 6 of 14, with the right sign in 10 of 11 changes over 0.1 eV. Lone atoms' binding, nearly all on metals, had a median error of 26% (0.53 eV; always guessing the measured median gives 15%), too strong in 21 of 26, with the right sign in 48 of 62 changes over 0.1 eV. Whether the flat cluster of six is the lower gave the observed wetting in 50 of 59 pairs, and wrongly said 'wets' in 9 and 'does not wet' in 0, while guessing that metals alone are wetted gets 50. No nitride, silica or passivated face was among these. A search of twice the effort from another seed, on 25 random pairs of this sort, ended over 0.1 eV lower for 8 of 129 structures and as much higher for 1 (by at most 1.2 eV, or 11% of that one's binding against free atoms). It found 6 forms that the first hadn't, and missed 3. With a denser mesh (and a metal one layer thicker) or a wider sheet, the binding per atom of 12 clusters of four against free atoms moved by at most 0.09 eV (2%). Heaped less flat moved by at most 0.11 eV (10% of its mean size), but for one case whose new search missed the lowest heap, by 2.0 eV.", "doubts": ["Some of these results are doubtful; see the notes after them."], "energies_eV": {"heaped less flat, for the whole cluster (positive if flat is lower)": {"r²SCAN+rVV10": 0.17, "RPBE": 0.0, "PBEsol": 0.07}, "binding per atom, against lone adatoms": {"r²SCAN+rVV10": -0.22, "RPBE": 0.1, "PBEsol": -0.52}, "binding of the last atom, against a lone adatom": {"r²SCAN+rVV10": -0.1, "RPBE": 0.81, "PBEsol": -1.01}, "binding per atom, against free atoms": {"r²SCAN+rVV10": 2.25, "RPBE": 1.81, "PBEsol": 2.33}}, "agreement_on_the_sign": {"heaped less flat, for the whole cluster (positive if flat is lower)": "too close to tell, as a value is within 0.05 eV of zero", "binding per atom, against lone adatoms": "the methods disagree"}, "structures_in_r²SCAN+rVV10": {"surface_cell_ang": [[10.35, 0.0], [-5.17, 8.96]], "flat": {"shape": "planar", "raised_atoms": 0, "distances_between_neighbours_ang": [2.79, 2.79, 2.95], "each_atom's_nearest_in_the_slab_ang": ["H 2.89, H 2.92, H 2.99", "H 2.85, H 2.92, H 2.98", "H 2.84, H 2.86, H 2.96"], "heights_over_the_clean_slab's_highest_atom_but_H_ang": [3.39, 3.37, 3.35], "largest_move_of_a_slab_atom_but_H_ang": 0.02, "bader_charge_e": -0.35, "atoms'_Hirshfeld_moments_muB": [0.4, 0.4, 0.2], "moment_of_the_cell_muB": 1.1, "work_function_eV": 4.53, "binding_within_the_cluster_lifted_off_and_frozen_eV": 5.61, "binding_of_that_frozen_cluster_to_the_slab_eV": 1.13, "distance_to_its_periodic_image_ang": 7.9, "atoms_from_its_middle_ang": ["Sn 1.67 0.00 0.02", "Sn -0.93 1.39 0.00", "Sn -0.74 -1.39 -0.02"], "nearest_slab_atoms_ang": ["H -1.63 -0.04 -2.36", "H 0.90 -1.49 -2.36", "H 0.89 1.45 -2.36", "H -1.64 2.96 -2.36", "H -1.64 -2.98 -2.35", "H 3.49 0.00 -2.35"]}, "heaped": {"shape": "planar", "raised_atoms": 1, "distances_between_neighbours_ang": [2.78, 2.78, 2.92], "each_atom's_nearest_in_the_slab_ang": ["H 4.70", "H 2.79, H 2.81", "H 2.78, H 2.81"], "heights_over_the_clean_slab's_highest_atom_but_H_ang": [5.65, 3.4, 3.4], "largest_move_of_a_slab_atom_but_H_ang": 0.03, "bader_charge_e": -0.35, "atoms'_Hirshfeld_moments_muB": [0.3, 0.4, 0.4], "moment_of_the_cell_muB": 1.2, "work_function_eV": 4.5, "binding_within_the_cluster_lifted_off_and_frozen_eV": 5.62, "binding_of_that_frozen_cluster_to_the_slab_eV": 0.96, "distance_to_its_periodic_image_ang": 7.9, "atoms_from_its_middle_ang": ["Sn -0.25 -0.40 1.50", "Sn -1.11 0.98 -0.75", "Sn 1.36 -0.57 -0.75"], "nearest_slab_atoms_ang": ["H 2.60 -1.27 -3.14", "H -2.38 1.62 -3.14", "H 0.10 0.16 -3.15", "H 0.06 3.06 -3.14"]}}, "lone_adatom": {"binding_against_the_free_atom_eV": {"r²SCAN+rVV10": 2.46, "RPBE": 1.71, "PBEsol": 2.85}, "in_r²SCAN+rVV10": {"each_atom's_nearest_in_the_slab_ang": ["N 2.17, N 2.17, N 2.17"], "heights_over_the_clean_slab's_highest_atom_but_H_ang": [1.52], "largest_move_of_a_slab_atom_but_H_ang": 0.15, "bader_charge_e": 1.15, "atoms'_Hirshfeld_moments_muB": [0.0], "moment_of_the_cell_muB": 0.0, "work_function_eV": 2.59}}, "free_atom's_unpaired_electrons": {"r²SCAN+rVV10": 2.0, "RPBE": 2.0, "PBEsol": 2.0}, "clean_slab_in_r²SCAN+rVV10": {"work_function_eV": 2.51}, "other_runs": "Those of the lone adatom, the clean slab and the other references are in this pair's record of two atoms, and each smaller cluster's in its own.", "notes_on_the_results": {"doubts": ["The lowest cluster of 2 lies at another depth than this size's, by over 1.5 Å. So a binding that counts from such a one includes a change of place, and can be large and of either sign.", "The program questioned the state or energy of the free atom in PBEsol (fractionally_occupied_shell)."]}, "run_times": ["relaxations with a learned potential, and not DFT, 4 runs (123 atoms): 1 to 8 s each on one shared H100.", "search for a cluster's structures on the learned potential PET-MAD-S v1.6.0 (123 atoms): 323 s on 8 vCPUs (Intel Xeon).", "search for a cluster's structures on the learned potential PET-OMat-S v1.0.0 (123 atoms): 343 s on 8 vCPUs (Intel Xeon).", "r²SCAN+rVV10 points of a first look at a cluster, in the DFT code, 7 runs (123 atoms): 98 to 443 s each on 8 vCPUs (AMD EPYC 9755, Intel Xeon).", "r²SCAN+rVV10 points of a first look at a cluster (first steps chosen on PET-MAD-S v1.6.0, corrected to them), in the DFT code, 7 runs (123 atoms): 79 to 198 s each on 8 vCPUs (AMD EPYC, AMD EPYC 9755, Intel Xeon).", "r²SCAN+rVV10 points of a first look at a cluster (first steps chosen on PET-OMat-S v1.0.0, corrected to them), in the DFT code, 8 runs (123 atoms): 85 to 211 s each on 8 vCPUs (AMD EPYC, AMD EPYC 9755, Intel Xeon).", "r²SCAN+rVV10 points that relax a cluster (first steps chosen on PET-OMat-S v1.0.0, corrected to them), in the DFT code (123 atoms): 158 s on 8 vCPUs (AMD EPYC 9755).", "r²SCAN+rVV10 points that relax a cluster (first steps chosen on PET-MAD-S v1.6.0, corrected to them), in the DFT code (123 atoms): 167 s on 8 vCPUs (AMD EPYC 9755).", "r²SCAN+rVV10 points that relax a cluster, with the search for lower states (first steps chosen on PET-OMat-S v1.0.0, corrected to them), in the DFT code, 2 runs (123 atoms): 3,215 to 4,435 s each on 32 vCPUs (AMD EPYC 9755, Intel Xeon).", "r²SCAN+rVV10 points that relax a cluster, with the search for lower states, in the DFT code, 2 runs (123 atoms): 2,403 to 3,498 s each on 32 vCPUs (Intel Xeon).", "search for a cluster's structures at the lone adatom's depth, on the learned potential PET-MAD-S v1.6.0 (123 atoms): 100 s on 16 vCPUs (Intel Xeon).", "search for a cluster's structures at the lone adatom's depth, on the learned potential PET-OMat-S v1.0.0 (123 atoms): 71 s on 16 vCPUs (Intel Xeon).", "RPBE points that relax a cluster, with the search for lower states (first steps chosen on PET-OMat-S v1.0.0, corrected to them), in the DFT code (123 atoms): 637 s on 32 vCPUs (Intel Xeon).", "PBEsol points that relax a cluster, with the search for lower states (first steps chosen on PET-OMat-S v1.0.0, corrected to them), in the DFT code (123 atoms): 537 s on 32 vCPUs (AMD EPYC).", "r²SCAN+rVV10 single points of a cluster lifted off its slab, with the search for lower states, in the DFT code, 2 runs (3 atoms): 81 to 109 s each on 8 vCPUs (AMD EPYC).", "RPBE points that relax a cluster, with the search for lower states, in the DFT code (123 atoms): 513 s on 32 vCPUs (Intel Xeon).", "PBEsol points that relax a cluster, with the search for lower states, in the DFT code (123 atoms): 568 s on 32 vCPUs (AMD EPYC)."]}